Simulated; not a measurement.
{"material": "Fm-3m CeO₂(110) on P-4m2 Si₃Ge(112) [diamond structure (110)]", "family": "junctions of semiconductors and insulators", "design": {"substrate": "Si3Ge", "film": "CeO2", "fit": 1}, "method": "One abrupt interface between two stoichiometric slabs in vacuum, at 0 K, with the film strained to the substrate. Indices are on the axes of each space group's standard setting. Each crystal was relaxed beforehand in r²SCAN+rVV10 in VASP. The learned potential PET-MAD ranked its faces and endings, and with D3 chose the arrangement, and but for magnetic metals and some other magnets set the film's thinning and inner displacements and each slab's far face, which DFT holds as they are. r²SCAN+rVV10 in our DFT code (PAW, 480 eV, dipole correction) relaxed up to 6 Å on each side of the interface, and the same atoms of each slab alone, for up to three pairs of endings. The values are those of the pair with the highest work of separation less the cost of its two cuts, which is the potential's less what the bare slabs gain in DFT. Band edges are those of the unstrained bulk crystals in HSE06, plus any spin–orbit shift from r²SCAN in VASP, lined up by the atoms' potentials in each slab's middle, and followed to the interface along any field there.", "check_against_measurements": {"summary": "The valence offsets were compared with published measurements on 103 pairs, whatever face was measured, and the conduction offsets on 40, many of them derived from measured gaps. They were 0.91 and 0.93 eV off (root mean square). Half of the valence offsets were within 0.38 eV, but 19 missed by over 1 eV, and the worst by 3.9 eV. Sorted afterwards, those with a face that is said to be made neutral by a partly filled plane, or with a warning of a field, did no better than predicting no change, and those with a gap of over 6 eV were about 1.2 eV off. The work and the dipole are unchecked. About a fifth of the library was added after this comparison: most of its magnets, ordered alloys and semimetals, every crystal of over 24 atoms, and those with Pr, Nd or a noble gas.", "properties": {"valence offset": {"bar": "missed, with a mean error in a change of 0.92 eV, against a bar of 0.35 and 1.76 for predicting no change", "least_change_taken_as_resolved": "0.95 eV"}, "conduction offset": {"bar": "missed, with a mean error in a change of 0.70 eV, against a bar of 0.35 and 1.42 for predicting no change", "least_change_taken_as_resolved": "0.95 eV"}}}, "warnings": ["Si₃Ge is a small ordered cell, which stands for a crystal whose mixed atoms are usually disordered. Its gap and band edges may differ from a random one's by a few tenths of an eV.", "Nothing tests how far the two crystals would react in time, or whether this interface could be grown. Other faces, endings or oxygen contents can give very different values."], "caution": "Some of these results are doubtful; see the notes after them.", "substrate": {"formula": "Si3Ge", "space_group": "P-4m2", "lattice_lengths_A": [3.868, 3.868, 5.496], "face": "(112)", "cells_in_the_ending": 1, "outer_planes_before_relaxing": "Si₃Ge, Si₃Ge at 2.0 Å", "on_the_relaxed_bare_face": "each element's outermost atom lies at a depth of 0.0 Å for Ge and 0.3 Å for Si", "hse06_gap_eV": 0.82, "r2scan_rvv10_gap_without_spin_orbit_coupling_eV": 0.47, "spin_orbit_coupling_included": true, "bare_ionisation_energy_eV": 5.23, "bare_electron_affinity_eV": 4.41}, "film": {"formula": "CeO2", "space_group": "Fm-3m", "lattice_lengths_A": [5.422, 5.422, 5.422], "face": "(110)", "cells_in_the_ending": 1, "outer_planes_before_relaxing": "CeO₂, CeO₂ at 1.9 Å", "on_the_relaxed_bare_face": "each element's outermost atom lies at a depth of 0.0 Å for O and 0.1 Å for Ce", "note": "The lattice lengths are the unstrained crystal's, and the bare levels the strained film's.", "hse06_gap_eV": 3.48, "r2scan_rvv10_gap_without_spin_orbit_coupling_eV": 2.23, "spin_orbit_coupling_included": true, "bare_ionisation_energy_eV": 6.11, "bare_electron_affinity_eV": 2.64}, "fit": "2 cells of CeO₂(110) on 1 of Si₃Ge(112), with [001] along [1-10], in 42.4 Å² and 112 atoms; the film is strained by +1.1% and +0.9% in the plane and −0.8% along its normal", "values": {"valence_offset_eV": -2.42, "conduction_offset_eV": 0.23, "work_of_separation_J_per_m2": 2.35, "shortest_distance_across_A": 1.66, "interface_dipole_eV": -1.54, "alignment": "straddling (type I), with the lower conduction edge in Si₃Ge and the higher valence edge in Si₃Ge"}, "standard_errors": {}, "definitions": {"valence_offset_eV": "The film's valence edge less the substrate's.", "conduction_offset_eV": "The film's conduction edge less the substrate's.", "work_of_separation_J_per_m2": "The energy to part the interface into two relaxed slabs, with the film still strained.", "shortest_distance_across_A": "The shortest distance between an atom of the substrate and one of the film.", "interface_dipole_eV": "How far joining raises the film's levels against the substrate's, from where a common vacuum level puts them."}, "search": ["the learned potential PET-MAD, with D3's dispersion, relaxed 32 placings, and has a work of separation of 2.62 J/m² for this one", "Si₃Ge ends, before relaxing and in one cell of its face, in Si₃Ge, Si₃Ge at 2.0 Å", "CeO₂ ends, before relaxing and in one cell of its face, in CeO₂, CeO₂ at 1.9 Å", "Si₃Ge's indices are on its ordered cell's axes, and its (112) is the (110) face of its parent diamond structure", "the far face of Si₃Ge, away from the interface, is capped with hydrogen, which the count of atoms includes"], "other_endings": [], "bonding": "shortest distance across 1.66 Å (O–Si, the film's atom first); contacts within 1.17 times their covalent radii and 0.7 Å of both atoms' shortest: O–Si 7.1 per nm² at 1.66–1.69 Å, Ce–Ge 2.4 per nm² at 3.08 Å", "structure": {"cell_A": [[5.47, 0.0, 0.0], [0.0, 7.754, 0.0], [0.0, 0.0, 56.0]], "symbols": "Si Ge Si Si Si Ge Si Si Si Ge Si Si Si Ge Si Si Si Ge Si Si Si Ge Si Si Si Ge Si Si Si Ge Si Si Si Ge Si Si Si Ge Si Si Si Ge Si Si Si Ge Si Si H H H H Ce O O Ce O O Ce O O Ce O O Ce O O Ce O O Ce O O Ce O O Ce O O Ce O O Ce O O Ce O O Ce O O Ce O O Ce O O Ce O O Ce O O Ce O O Ce O O Ce O O", "substrate_atoms": 52, "positions_from_the_learned_potential_A": [[1.41, 3.8, 8.38], [2.72, 5.78, 8.4], [2.72, 1.87, 8.41], [1.35, 7.72, 8.42], [4.11, 1.85, 10.3], [0.01, 3.82, 10.31], [5.47, 7.69, 10.33], [4.1, 5.77, 10.34], [1.37, 7.66, 12.23], [2.73, 1.87, 12.25], [2.74, 5.75, 12.26], [1.37, 3.84, 12.28], [4.1, 5.72, 14.17], [0.0, 7.68, 14.19], [0.0, 3.8, 14.19], [4.1, 1.89, 14.21], [1.37, 3.79, 16.11], [2.74, 5.75, 16.13], [2.74, 1.88, 16.13], [1.37, 7.71, 16.15], [4.1, 1.86, 18.05], [0.0, 3.82, 18.07], [0.0, 7.7, 18.07], [4.1, 5.78, 18.09], [1.37, 7.69, 19.99], [2.74, 1.89, 20.01], [2.74, 5.77, 20.01], [1.37, 3.85, 20.03], [4.1, 5.76, 21.93], [0.0, 7.72, 21.94], [0.0, 3.84, 21.94], [4.1, 1.92, 21.96], [1.37, 3.83, 23.86], [2.74, 5.79, 23.88], [2.74, 1.91, 23.88], [1.37, 7.75, 23.9], [4.06, 1.88, 25.84], [0.01, 3.81, 25.84], [5.45, 7.75, 25.79], [4.14, 5.8, 25.82], [1.31, 7.7, 27.71], [2.78, 1.86, 27.88], [2.67, 5.81, 27.63], [1.42, 3.85, 27.79], [4.01, 5.79, 29.51], [0.16, 7.51, 29.77], [5.41, 3.95, 29.62], [4.43, 1.8, 29.73], [0.53, 3.8, 7.17], [3.62, 5.8, 7.16], [3.58, 1.84, 7.19], [0.48, 7.72, 7.2], [5.23, 1.69, 48.71], [1.05, 7.5, 48.84], [3.94, 3.63, 48.84], [2.49, 7.51, 47.11], [3.86, 1.69, 47.0], [1.11, 1.69, 46.99], [5.23, 1.69, 45.05], [1.12, 7.5, 45.1], [3.87, 7.5, 45.1], [2.49, 3.63, 43.21], [3.86, 1.69, 43.21], [1.13, 1.69, 43.21], [5.23, 1.69, 41.31], [1.12, 3.63, 41.31], [3.86, 7.5, 41.31], [2.49, 7.5, 39.4], [3.86, 1.69, 39.4], [1.13, 1.69, 39.4], [5.23, 1.69, 37.5], [1.12, 7.5, 37.5], [3.86, 3.63, 37.5], [2.49, 7.51, 35.66], [3.86, 1.69, 35.55], [1.12, 1.65, 35.49], [5.26, 1.7, 33.7], [1.14, 7.32, 33.53], [3.87, 7.53, 33.52], [2.46, 7.7, 31.83], [3.78, 1.8, 31.28], [1.23, 1.74, 31.96], [5.23, 5.57, 48.71], [1.05, 3.62, 48.84], [3.94, 7.51, 48.84], [2.49, 3.63, 47.11], [3.86, 5.57, 47.0], [1.11, 5.56, 46.99], [5.23, 5.57, 45.05], [1.12, 3.63, 45.1], [3.87, 3.63, 45.1], [2.49, 7.5, 43.21], [3.86, 5.57, 43.21], [1.13, 5.57, 43.21], [5.23, 5.57, 41.31], [1.12, 7.5, 41.31], [3.86, 3.63, 41.31], [2.49, 3.63, 39.4], [3.86, 5.57, 39.4], [1.13, 5.57, 39.4], [5.23, 5.57, 37.5], [1.12, 3.63, 37.5], [3.86, 7.5, 37.5], [2.5, 3.63, 35.66], [3.85, 5.57, 35.52], [1.09, 5.59, 35.59], [5.22, 5.54, 33.78], [1.15, 3.74, 33.72], [3.86, 3.64, 33.56], [2.41, 3.6, 31.87], [3.18, 5.68, 30.97], [0.49, 4.38, 31.12]], "relaxed_positions_A": [[1.41, 3.8, 8.38], [2.72, 5.78, 8.4], [2.72, 1.87, 8.41], [1.35, 7.72, 8.42], [4.11, 1.85, 10.3], [0.01, 3.82, 10.31], [5.47, 7.69, 10.33], [4.1, 5.77, 10.34], [1.37, 7.66, 12.23], [2.73, 1.87, 12.25], [2.74, 5.75, 12.26], [1.37, 3.84, 12.28], [4.1, 5.72, 14.17], [0.0, 7.68, 14.19], [0.0, 3.8, 14.19], [4.1, 1.89, 14.21], [1.37, 3.79, 16.11], [2.74, 5.75, 16.13], [2.74, 1.88, 16.13], [1.37, 7.71, 16.15], [4.1, 1.86, 18.05], [0.0, 3.82, 18.07], [0.0, 7.7, 18.07], [4.1, 5.78, 18.09], [1.37, 7.69, 19.99], [2.74, 1.89, 20.01], [2.74, 5.77, 20.01], [1.37, 3.85, 20.03], [4.1, 5.76, 21.93], [0.0, 7.72, 21.94], [0.0, 3.84, 21.94], [4.1, 1.92, 21.96], [1.37, 3.83, 23.86], [2.74, 5.79, 23.88], [2.74, 1.91, 23.88], [1.37, 7.75, 23.9], [4.07, 1.89, 25.84], [0.01, 3.81, 25.84], [5.46, 7.76, 25.79], [4.14, 5.8, 25.81], [1.34, 7.72, 27.7], [2.79, 1.88, 27.9], [2.68, 5.82, 27.63], [1.42, 3.86, 27.8], [4.01, 5.8, 29.52], [0.16, 7.54, 29.75], [5.42, 3.98, 29.66], [4.43, 1.83, 29.74], [0.53, 3.8, 7.17], [3.62, 5.8, 7.16], [3.58, 1.84, 7.19], [0.48, 7.72, 7.2], [5.22, 1.68, 48.72], [1.04, 7.49, 48.84], [3.93, 3.62, 48.85], [2.48, 7.5, 47.12], [3.85, 1.68, 47.0], [1.1, 1.68, 47.0], [5.22, 1.69, 45.05], [1.11, 7.5, 45.1], [3.86, 7.5, 45.1], [2.48, 3.62, 43.21], [3.85, 1.68, 43.21], [1.12, 1.68, 43.21], [5.22, 1.68, 41.31], [1.11, 3.62, 41.31], [3.85, 7.5, 41.31], [2.48, 7.5, 39.41], [3.85, 1.68, 39.41], [1.12, 1.68, 39.41], [5.22, 1.68, 37.51], [1.11, 7.5, 37.51], [3.85, 3.62, 37.51], [2.48, 7.5, 35.63], [3.85, 1.68, 35.55], [1.11, 1.65, 35.52], [5.25, 1.7, 33.71], [1.12, 7.33, 33.54], [3.85, 7.52, 33.5], [2.43, 7.69, 31.83], [3.77, 1.79, 31.29], [1.21, 1.74, 31.97], [5.22, 5.56, 48.72], [1.04, 3.61, 48.84], [3.93, 7.5, 48.85], [2.48, 3.62, 47.12], [3.85, 5.56, 47.0], [1.1, 5.56, 47.0], [5.22, 5.56, 45.05], [1.11, 3.62, 45.1], [3.86, 3.62, 45.1], [2.48, 7.5, 43.21], [3.85, 5.56, 43.21], [1.12, 5.56, 43.21], [5.22, 5.56, 41.31], [1.11, 7.5, 41.31], [3.85, 3.62, 41.31], [2.48, 3.62, 39.41], [3.85, 5.56, 39.41], [1.12, 5.56, 39.41], [5.22, 5.56, 37.51], [1.11, 3.62, 37.51], [3.85, 7.5, 37.51], [2.48, 3.62, 35.65], [3.84, 5.57, 35.54], [1.09, 5.59, 35.6], [5.21, 5.53, 33.78], [1.15, 3.73, 33.73], [3.86, 3.64, 33.56], [2.4, 3.59, 31.88], [3.18, 5.67, 30.98], [0.47, 4.42, 31.17]], "largest_force_eV_per_A": 0.019}, "notes_on_the_results": {"warnings": ["Alone, the slab of Si₃Ge has states deep in its gap, as a face that isn't fully reconstructed does. Its bare levels, the dipole and the work may therefore be far from a real surface's, and so may the line-up where the crystals hardly bond.", "The joined cell has next to no gap in r²SCAN, so the offsets depend on how the states there are filled.", "The joined cell has rearranged, moving an atom of O in CeO₂ by 1.5 Å, and another search could end elsewhere."]}, "run_times": ["structure search with the learned potential PET-MAD and D3 (112 atoms): 303 s on 16 vCPUs (AMD EPYC).", "r²SCAN+rVV10 potentials and edges of a bulk crystal in our DFT code (4 atoms): 4 s on 16 vCPUs (AMD EPYC).", "HSE06 band edges of a bulk crystal in our DFT code (4 atoms): 7 s on 16 vCPUs (AMD EPYC).", "r²SCAN+rVV10 potentials and edges of a bulk crystal in our DFT code (3 atoms): 14 s on 16 vCPUs (AMD EPYC).", "HSE06 band edges of a bulk crystal in our DFT code (3 atoms): 74 s on 16 vCPUs (AMD EPYC).", "r²SCAN+rVV10 relaxation of a slab in our DFT code, 2 runs (60 to 112 atoms): 540 to 6,613 s each on 16 vCPUs (Intel Xeon).", "r²SCAN+rVV10 single point of a slab in our DFT code, 2 runs (60 to 112 atoms): 459 to 2,391 s each on 16 vCPUs (Intel Xeon).", "r²SCAN+rVV10 relaxation of a slab in our DFT code (52 atoms): 139 s on 16 vCPUs (Intel Xeon).", "r²SCAN+rVV10 single point of a slab in our DFT code (52 atoms): 28 s on 16 vCPUs (Intel Xeon)."]}